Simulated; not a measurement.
{"film": "amorphous In–Ga oxide (In:Ga = 1:5)", "defect": "one F in place of an O", "series": "F atoms in place of O in amorphous In–Ga oxide (In:Ga = 1:5), from site to site", "method": "Plane-wave PAW DFT in our DFT code, at the one k-point (¼, ¼, ¼) and at the film's own fixed lattice. r²SCAN found the structures, with the middle of a smooth cutoff at 330 eV in the searches and then at 540 eV. HSE06, DD-PBE0 and HISS are single points at those structures, at 510 eV. DD-PBE0 has 1/ε∞ = 0.298 of exact exchange, by the film's calculated ε∞, and HISS is a double range-separated hybrid. An even number of electrons was relaxed without spin, and then tested for a lower magnetic state in r²SCAN, but not in the hybrids. \"HSE06, relaxed\" is no single point, but has each structure converged again in HSE06. At each charge DFT relaxed starting structures about the site. Where a first round of those gave a form of the wanted sort, with an even number of electrons, a learned potential proposed more. The lowest form of that sort was taken, which needn't be the lowest in the cell. Where hops were searched, it then settled, step by step, into any lower minimum that it reaches with its charge kept, either over less than 0.2 eV or, if that minimum is no hop away, by a way no higher than its lowest hop. The film wasn't annealed about it. At +1 it's the ion F⁻ at the chosen O's site, or within 2.5 Å of it. At −1, r²SCAN searched for a form that traps two further electrons on metals, of which one lies within 4.2 Å of that site or of the ion. Where there is none, or the level (+1/−1) lies over the conduction edge, it's a shallow donor as far as this search shows, and any such trap is at most metastable. Its starts had the ion at or beside its site, so that form and level are for an ion that has had no time to diffuse away. Parting into a neutral vacancy and a distant ion is often lower, and is estimated apart, where both were calculated. That adds the vacancy's formation energy to that of the added ion that is its cell's lowest in r²SCAN, with no interaction or barrier. Charge 0 wasn't searched, since all three traps of one electron that we tested gave it to the band in a larger cell. A hop moves the defect by over 1.5 Å, or changes which anions are bonded to each other. It keeps its charge all the way, and in r²SCAN has a barrier back of at least 0.15 eV. Ways on which the charge leaves for a band weren't aimed at, and don't count. A move of under 2.5 Å counts only if the ion both loses a metal and gains one. Changing places with an O was hardly searched. A hop may only cross the void that it's in, and leaving that can take several times as much, so the lowest doesn't show how mobile it is. Its hops were aimed at places between the film's atoms. Most leave its own site vacant, though an O may move in. Those by way of a second vacancy, which may be far lower, weren't searched. A hop's barrier is r²SCAN's highest saddle over the start, with no zero-point energy or correction for images. Where it has several, those within 0.1 eV of that one were tested too, and some lower ones, as where its prefactor is large. Its rate adds the waiting time over any of them that lengthens the wait by a quarter or more in some method. An untested one may still be the slowest. A rate is along that one way, and counts no time in any minimum but the start. A hop's end may fall further. A single hop may be undone, so these aren't the activation energies of diffusion. Climbing-image nudged elastic bands (NEBs) ran towards the likeliest neighbouring minima. A saddle was sought at each hump, and any that converged was relaxed down both sides, until saddles, or NEBs with no hump, joined the two ends, or a few rounds had run. The lowest hops found are given, with each sort of end in turn. Rates are from harmonic transition-state theory with quantum modes and no thermal expansion, times Skodje and Truhlar's tunnelling factor for a parabolic barrier. A prefactor is one saddle's rate divided by exp(−barrier/kT), so it includes the zero-point energy, which the barrier leaves out. Every method's rate has r²SCAN's prefactor, in which any other mode within 15 cm⁻¹ of zero counts as 15. The modes are the whole cell's, at the lower cutoff. Structures and charges are r²SCAN's. A way that was still unjoined after a few rounds of NEBs was dropped, unless those put it under every joined hop, in which case more were run. In, Ga and Zn count as bonded to O, F or N within 2.65, 2.35 and 2.5 Å, and to Cl within 0.35 more. Two anions are bonded within 2.1 Å, or 2.3 with Cl. A metal's count of O leaves out an added O₂. Its bond to O is broken or made if it passes that length by 0.15 Å on both sides.", "film's_making": "The film is modelled by 8 cubic, periodic and stoichiometric cells of 180 atoms, with no surface and no hydrogen of their own. A learned potential cooled each from a melt, at 10 K/ps from 1,900 to 700 K, at no pressure. r²SCAN relaxed the cells to zero pressure, though a cube keeps a shear stress of about 1 GPa, and aged them: it put a vacancy (neutral, and +2) or a proton at each O, or a hydride beside each metal atom, relaxed, undid that and relaxed again, and kept any form that was over 0.04 eV lower with no O–O or metal–metal bond. A wider search can still find lower ones. A sputtered or ALD film isn't made so, and its structure may differ.", "known_errors": "At 14 sites of seven such defects in two compositions, r²SCAN's search was repeated with about twice the starts and paths. Two, of F and Cl in an O's place, found lower starts and hadn't ended. Of the others' 14 lowest barriers, eight stayed within 0.05 eV, and six fell, by 3 to 23%, so a lower hop is often missed. Converged again in cells four times as large, in r²SCAN at the lower cutoff, 13 barriers moved by 0.06 eV (root mean square; 4% of their mean), and one of them by about 20%. Another, which moves 26 atoms, didn't converge there. At the same structures, 94 r²SCAN barriers, none of them O₂'s, differed in VASP by 0.05 eV (root mean square; 4% of their mean), and the oxide ion's by 9%. Against the RPA at the same structures, 131 barriers of F, Cl, N₂ and the oxide ion differed by 8% in r²SCAN, 4% in HSE06, 5% in DD-PBE0 and 14% in HISS (root mean squares, over their mean of 1.3 eV). These defects' prefactors weren't tested, and nor was the harmonic approximation.", "lab_check": "We know of no measured barrier or rate that is surely this defect's, so these values are unchecked.", "cell": {"atoms": "In12 Ga60 O108", "side_Å": 12.98, "film's_density_g/cm³": 5.5}, "site": "cell 2, site 98 (Ga3), an O that was chosen at random, apart from its cell's others", "charges": [{"charge": "+1", "start": {"it_is": "a fluoride ion", "its_anions": [{"atom": "F", "its_metals_(and_how_many_O_each_has)": "Ga at 1.91 Å (4 O), Ga at 2.12 Å (4 O)", "Bader_charge_e": -0.79}]}, "search": "18 relaxations at neighbouring places, 11 NEBs and 10 saddles, some of which may be the same", "hops": [{"hop": "F moves to another place", "its_move_Å": 4.6, "its_metals": {"kept": "none", "lost": "Ga2", "gained": "In2"}, "from_its_site_at_the_start_and_the_end_Å": [0.4, 5.0], "an_O_ends_within_1_Å_of_where_it_was": false, "saddles_on_the_way": 1, "film's_change": {"furthest_move": "F by 4.60 Å", "move_over_0.5_Å": "1 F, 3 O and 1 Ga", "bonds_broken": "1 Ga–O", "bonds_made": "1 Ga–O"}, "saddle": {"its_unstable_mode_moves_most": "F", "its_anions": [{"atom": "F", "its_metals_(and_how_many_O_each_has)": "Ga at 1.95 Å (4 O), Ga at 2.21 Å (4 O), In at 2.29 Å (5 O), In at 2.59 Å (5 O)", "Bader_charge_e": -0.81}], "atoms_within_3.5_Å_of_the_moving_F_xyz": "F 0.00 0.00 0.00; Ga -0.16 0.99 -1.68; Ga 0.27 -2.04 -0.82; O -0.12 2.28 -0.18; In -0.67 1.37 1.71; O -0.46 -0.89 -2.21; O -0.94 -2.22 0.60; O 1.74 -1.78 0.37; O 0.85 -0.24 2.42; In 2.38 0.12 1.02; Ga 0.45 -2.10 1.87; O 2.80 1.15 -0.73; O -1.62 -0.03 2.98; O -1.59 2.07 -2.25; O 1.26 1.62 -2.82", "imaginary_wavenumber_cm⁻¹": 106}, "end": {"it_is": "a fluoride ion", "its_anions": [{"atom": "F", "its_metals_(and_how_many_O_each_has)": "In at 2.12 Å (5 O), In at 2.17 Å (6 O)", "Bader_charge_e": -0.8}]}, "end_over_the_start_eV": {"r²SCAN": 0.6, "HSE06": 0.64, "DD-PBE0": 0.64, "HISS": 0.65, "HSE06, relaxed": 0.66}, "barrier_eV": {"r²SCAN": 1.42, "HSE06": 1.49, "DD-PBE0": 1.53, "HISS": 1.64, "HSE06, relaxed": 1.51}, "barrier's_range_across_methods": {"eV": 0.22, "percent_of_their_mean": 14}, "zero-point_change_eV": -0.03, "rates": {"100 °C": {"prefactor_THz": 3.3, "log10_of_the_rate_per_second": {"r²SCAN": -6.6, "HSE06": -7.6, "DD-PBE0": -8.1, "HISS": -9.6, "HSE06, relaxed": -7.9}, "range_in_decades": 2.9}, "250 °C": {"prefactor_THz": 2.9, "log10_of_the_rate_per_second": {"r²SCAN": -1.2, "HSE06": -1.9, "DD-PBE0": -2.3, "HISS": -3.3, "HSE06, relaxed": -2.1}, "range_in_decades": 2.1}, "400 °C": {"prefactor_THz": 2.7, "log10_of_the_rate_per_second": {"r²SCAN": 1.8, "HSE06": 1.3, "DD-PBE0": 1.0, "HISS": 0.2, "HSE06, relaxed": 1.1}, "range_in_decades": 1.6}}}], "barriers_of_the_other_hops_that_were_found,_in_r²SCAN_at_the_lower_cutoff_eV": [1.57, 1.59, 1.65, 1.89, 2.16]}], "note_on_the_runs": "A run of rough relaxations has up to four, with the time of all and the steps of the longest.", "run_times": ["rough r²SCAN relaxations of a search, in our DFT code, 5 runs (180 atoms): 282 to 2,171 s each on 4 vCPUs (AMD EPYC, Intel Xeon).", "rough r²SCAN bands, with their saddles and descents, in our DFT code, 11 runs (180 atoms): 213 to 3,129 s each on 4 vCPUs (AMD EPYC, Intel Xeon).", "r²SCAN saddle search and single point, in our DFT code (180 atoms): 476 s on 8 vCPUs (AMD EPYC).", "single points in HSE06, DD-PBE0, HISS, with the search for lower states, in our DFT code, 2 runs (180 atoms): 42 to 63 s each on one H100.", "HSE06 saddle search and single point, in our DFT code (180 atoms): 29 s on one H100.", "r²SCAN relaxation and single point, in our DFT code (180 atoms): 297 s on 8 vCPUs (AMD EPYC 9755).", "HSE06 relaxation and single point, in our DFT code (180 atoms): 22 s on one H100.", "the whole cell's rough r²SCAN force constants, by finite differences, in our DFT code, 2 runs (180 atoms): 227 to 237 s each on one H100."]}